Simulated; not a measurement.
{"series": "Adsorption of Hacac on fluorinated crystalline oxides, beyond DFT", "what_changes": "the oxide", "about": "These values are gathered from the members' own records, and the series may have further members that aren't given here. A pair of members is compared in the methods that have both. The methods disagree on it if two put it in opposite orders, each by more than any stated margin, and it's otherwise too close to tell if one is within that margin. Signs are counted likewise. A percentage is null where the mean size is within the margin. Agreement between methods doesn't show that they're right.", "quantities": [{"quantity": "adsorption energy, in eV", "methods_and_checks": ["Plane-wave PAW DFT, with one adsorbate in a periodic slab's cell. A learned potential proposed the poses, r²SCAN+rVV10 relaxed the best, and the other functionals took its lowest structure, which they relaxed again on metals and left as it was elsewhere, so another form may be lower in them. Each value is for the lowest structure found in which the adsorbate stays whole, counted from the clean slab and the free adsorbate, and is negative for binding. A member that reacted in every start, or in effect in its lowest structure, is missing. Reactions weren't searched for and no barrier was calculated, so a member with no remark on a lower product may be only metastable too. Members can also differ in their cell, as each one's coverage shows, and unlike surfaces in their slab's thickness and in how fully they're ended. The methods beyond DFT are single points on r²SCAN+rVV10's structures. The RPA takes the whole slab and PBEsol's orbitals, and rSE adds renormalised single excitations. A CCSD(T)-corrected value is RPA+rSE's on the slab, or failing that r²SCAN+rVV10's, plus CCSD(T)'s difference from it on a capped cluster."], "members": [{"member": "fluorinated α-Al₂O₃(0001), with 15.3 bridging F per nm²", "note": "0.7 per nm²; no bond to the surface; in r²SCAN+rVV10 its class is unchecked against measurements; in RPA+rSE its class is unchecked against measurements", "RPA+rSE": -0.39, "RPA": -0.31, "r²SCAN+rVV10": -0.48, "rev-vdW-DF2": -0.39, "RPBE-D3": -0.43, "HSE06-D3": -0.52, "ωB97M-V": -0.51}, {"member": "α-cristobalite SiO₂(101) with 4.9 F per nm²", "note": "0.6 per nm²; no bond to the surface; in r²SCAN+rVV10 its class is unchecked against measurements; in CCSD(T) its class is unchecked against measurements", "CCSD(T)-corrected": -0.49, "RPA+rSE": -0.52, "RPA": -0.43, "r²SCAN+rVV10": -0.57, "rev-vdW-DF2": -0.47, "RPBE-D3": -0.47, "HSE06-D3": -0.54, "ωB97M-V": -0.59}, {"member": "fluorinated monoclinic HfO₂(-111), with 18.3 F per nm²", "note": "0.8 per nm²; O bonded to the surface's Hf at 1.98 Å, hydrogen-bonded, with 3 Hf–O and 2 Hf–F bonds of the slab opened; counted from a metastable form of the clean slab; in r²SCAN+rVV10 its class is unchecked against measurements; in RPA+rSE its class is unchecked against measurements", "RPA+rSE": -1.38, "RPA": -1.42, "r²SCAN+rVV10": -1.54, "rev-vdW-DF2": -1.42, "RPBE-D3": -1.48, "HSE06-D3": -1.57, "ωB97M-V": -1.68}], "agreement": {"margin": 0.05, "all methods": {"on_each_member's_sign": {"agree": 3, "disagree": 0}, "on_each_pair's_order": {"agree": 2, "disagree": 0, "too_close_to_tell": 1}}, "RPA against RPA+rSE": {"on_each_member's_sign": {"agree": 3, "disagree": 0}, "on_each_pair's_order": {"agree": 3, "disagree": 0}, "mean_difference": 0.0433, "mean_absolute_difference_as_percent_of_the_mean_size": 9.2, "mean_absolute_difference_in_changes_between_members_as_percent_of_their_mean_size": 13.1}, "r²SCAN+rVV10 against RPA+rSE": {"on_each_member's_sign": {"agree": 3, "disagree": 0}, "on_each_pair's_order": {"agree": 3, "disagree": 0}, "mean_difference": -0.1, "mean_absolute_difference_as_percent_of_the_mean_size": 13.1, "mean_absolute_difference_in_changes_between_members_as_percent_of_their_mean_size": 11.1}, "rev-vdW-DF2 against RPA+rSE": {"on_each_member's_sign": {"agree": 3, "disagree": 0}, "on_each_pair's_order": {"agree": 3, "disagree": 0}, "mean_difference": 0.00333, "mean_absolute_difference_as_percent_of_the_mean_size": 3.9, "mean_absolute_difference_in_changes_between_members_as_percent_of_their_mean_size": 9.1}, "RPBE-D3 against RPA+rSE": {"on_each_member's_sign": {"agree": 3, "disagree": 0}, "on_each_pair's_order": {"agree": 2, "disagree": 0, "too_close_to_tell": 1}, "mean_difference": -0.03, "mean_absolute_difference_as_percent_of_the_mean_size": 8.3, "mean_absolute_difference_in_changes_between_members_as_percent_of_their_mean_size": 15.2}, "HSE06-D3 against RPA+rSE": {"on_each_member's_sign": {"agree": 3, "disagree": 0}, "on_each_pair's_order": {"agree": 2, "disagree": 0, "too_close_to_tell": 1}, "mean_difference": -0.113, "mean_absolute_difference_as_percent_of_the_mean_size": 14.8, "mean_absolute_difference_in_changes_between_members_as_percent_of_their_mean_size": 17.2}, "ωB97M-V against RPA+rSE": {"on_each_member's_sign": {"agree": 3, "disagree": 0}, "on_each_pair's_order": {"agree": 3, "disagree": 0}, "mean_difference": -0.163, "mean_absolute_difference_as_percent_of_the_mean_size": 21.4, "mean_absolute_difference_in_changes_between_members_as_percent_of_their_mean_size": 23.2}}}]}